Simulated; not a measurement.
{"formula": "PbThF6", "space_group": "P2/c", "property": "orbital make-up of the electronic states", "method": {"name": "r²SCAN+rVV10, with Löwdin's projections of the states", "program": "our DFT code", "known_error": "In our tests on 61 crystals, our DFT code and VASP agreed within 0.05 eV on a centre and 1 point on a share nine times in ten, but another choice of orbitals often changes a share by 10 to 60% of itself, and typically moves a centre by 0.1 eV, or by 0.3 for an early metal's d and 0.7 for a metal's p."}, "notes": ["Our DFT code projects the states on free atoms' orbitals, made orthogonal by Löwdin's method, and our own script averages over energy, so counts and shares are approximate.", "A shell's centre is the mean energy of the middle 80% of its filled states, over all its element's atoms, and its marks are the means around their 10% and 90% points. Its count includes its share of the bonds, so a formally empty shell has one too.", "What a shell has below the lowest energy that is counted, as in the 2s bands of N, O and F, is left out, so its count can be short.", "Energies are from the valence-band top, and states are counted down to −12 eV, or −17 for Pb 6s. A shell may have gaps between its marks, so its centre is a mean and needn't be a level. Weight in a distant band can pull a mark far out, and the centre too.", "The shares of the highest filled and the lowest empty state are means over any states that are degenerate with them. Those within 0.3 eV can differ, since a flatter band nearby can outweigh that state.", "In reality the 5f states of Th are much changed by spin–orbit coupling and by correlation, which are left out, so their figures are only a rough guide.", "The rest of the states lies in shells that aren't named, such as most elements' outer s, or in no orbital, as between the atoms. Most metals' empty p shells aren't projected on, so their neighbours' counts and shares take in part of that weight.", "The d shell of Th is wide enough to take in part of the neighbours' states, so its weight in the filled states can be too high.", "The f shell of Th is empty in the free atom, so its count is mixed in from other states, and its weight in the filled states depends much on the projection.", "r²SCAN puts the empty f levels of Th too low, so their share of the lowest empty states can be too high.", "These states are calculated without spin–orbit coupling, which would split Pb 6p, Th 5f and Th 6d.", "The remaining notes are on the crystal's structure and ground state.", "Without spin–orbit coupling, the gap in r²SCAN+rVV10 of a halide of Tl or Pb is typically about 10% too narrow.", "With spin–orbit coupling a gap in r²SCAN+rVV10 is usually too narrow, so it needn't be nearer the real one than the gap without."], "caution": "The crystal's structure or ground state is in some doubt; see the notes after the results.", "values": {"filled_shells": {"Pb 6s": {"electrons_per_atom": 1.9, "centre_eV": -3.81, "lower_mark_eV": -6.1, "upper_mark_eV": -0.3}, "Pb 6p": {"electrons_per_atom": 0.6, "centre_eV": -3.16, "lower_mark_eV": -4.1, "upper_mark_eV": -1.2}, "Th 6d": {"electrons_per_atom": 1.1, "centre_eV": -3.46, "lower_mark_eV": -4.2, "upper_mark_eV": -2.2}, "Th 5f": {"electrons_per_atom": 0.5, "centre_eV": -2.53, "lower_mark_eV": -3.6, "upper_mark_eV": -1.3}, "F 2p": {"electrons_per_atom": 5.5, "centre_eV": -2.42, "lower_mark_eV": -3.8, "upper_mark_eV": -1.4}}, "shares_within_0.3_eV_of_the_valence_band_top_percent": {"F 2p": 57, "Pb 6s": 34, "Pb 6p": 3, "Th 5f": 1, "Th 6d": 1, "the rest": 3}, "shares_within_0.3_eV_of_the_conduction_band_bottom_percent": {"Th 5f": 68, "Pb 6p": 21, "F 2p": 3, "Th 6d": 2, "the rest": 5}, "shares_of_the_highest_filled_state_percent": {"F 2p": 57, "Pb 6s": 36, "Pb 6p": 3, "Th 5f": 1, "the rest": 2}, "shares_of_the_lowest_empty_state_percent": {"Pb 6p": 55, "Th 5f": 14, "F 2p": 4, "Th 6d": 1, "the rest": 26}}, "structure": {"cell": {"a": 6.878, "b": 5.253, "c": 8.007, "beta": 120.6}, "sites": [["Pb", "2e", 0, 0.0164, 0.25], ["Th", "2f", 0.5, 0.4716, 0.25], ["F", "4g", 0.181, 0.3266, 0.6968], ["F", "4g", 0.2434, 0.1588, 0.0839], ["F", "4g", 0.3872, 0.2881, 0.4668]], "relaxed_in": "r²SCAN+rVV10", "starting_structure": "a guess, made by putting other elements into another crystal's structure, and relaxing or resizing it with learned potentials"}, "ground_state": {"method": "r²SCAN+rVV10", "program": "our DFT code", "energy_above_hull_meV_per_atom": 46, "magnetic_order": "none"}, "notes_on_the_results": {"notes": ["The remaining notes are on the crystal's structure and ground state.", "The crystal lies 46 meV per atom above another structure of this formula, one from our own calculations in space group Pc."]}, "run_times": {"this_property": ["Our DFT code, r²SCAN+rVV10 single point with density of states (16 atoms, 80 k-points, 792-point k-mesh for the density of states): 40 s on 16 vCPUs (Intel Xeon)."]}}